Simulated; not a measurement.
{"formula": "LaPt2Cu3", "space_group": "Cmmm", "property": "plasma frequency and Fermi velocity", "method": {"name": "r²SCAN", "program": "The DFT code and BoltzTraP2 26.3.1", "known_error": "In our tests on 28 metals, its plasma frequencies missed the measured ones by 13% in the median and were mostly too high, most of all in the magnets Fe and FeSn, at 1.7 and 2.6 times the measured."}, "notes": ["BoltzTraP2 interpolated the bands from 347 irreducible k-points. The sums over the Fermi surface are at 300 K, without spin–orbit coupling. The plasma frequency is Drude's, unscreened. All electrons are taken to have one mean free path λ, which isn't calculated. Correlations that make electrons heavier are left out."], "values": {"plasma_frequency_eV": 4.41, "rms_fermi_velocity_1e5_m_per_s": 6.16, "resistivity_times_mean_free_path_1e-16_ohm_m2": 16.6, "lowest_plasma_frequency_eV": 3.3, "highest_plasma_frequency_eV": 5.65, "resistivity_times_mean_free_path_along_best_axis_1e-16_ohm_m2": 10.7, "resistivity_times_mean_free_path_along_worst_axis_1e-16_ohm_m2": 27.8}, "structure": {"cell": {"a": 5.553, "b": 8.772, "c": 4.068}, "sites": [["La", "2a", 0, 0, 0], ["Pt", "4f", 0.25, 0.25, 0.5], ["Cu", "2c", 0.5, 0, 0.5], ["Cu", "4i", 0, 0.3433, 0]], "relaxed_in": "r²SCAN", "starting_structure": "a guess, made by putting other elements into another crystal's structure, and relaxing or resizing it with learned potentials"}, "ground_state": {"method": "r²SCAN", "program": "dft", "energy_above_hull_meV_per_atom": 0, "magnetic_order": "none"}, "notes_on_the_results": {"notes": ["The plasma frequency is 5.65 eV along c, 3.95 along b and 3.30 along a, with a root mean square of 4.41. On their own k-mesh, these sums have 0.32 states per eV and atom at the Fermi level.", "The resistivity times λ is 10.7 × 10⁻¹⁶ Ω m² along c, 19.5 along b and 27.8 along a, with a harmonic mean of 16.6."]}, "run_times": {"this_property": ["r²SCAN single point with band energies, 2 runs (6 atoms, 420 k-points): 14 s (bands at 135 k-points) and 21 s (bands at 320 k-points) on 4 vCPUs (AMD EPYC).", "r²SCAN single point with band energies (6 atoms, 420 k-points, bands at 347 k-points): 10 s on 16 vCPUs (AMD EPYC).", "BoltzTraP2, band interpolation and Boltzmann transport, 2 runs (6 atoms, 5 bands): 9 s (347 irreducible k-points) and 10 s (135 irreducible k-points) on 4 vCPUs (AMD EPYC).", "Together these used 6.3 vCPU-minutes."]}}